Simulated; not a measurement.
{"formula": "Hf3V2Ga3", "space_group": "P6_3/mcm", "property": "orbital make-up of the electronic states", "method": {"name": "r²SCAN, with Löwdin's projections of the states", "program": "our DFT code", "known_error": "In our tests on 61 crystals, our DFT code and VASP agreed within 0.05 eV on a centre and 1 point on a share nine times in ten, but another choice of orbitals often changes a share by 10 to 60% of itself, and typically moves a centre by 0.1 eV, or by 0.3 for an early metal's d and 0.7 for a metal's p."}, "notes": ["Our DFT code projects the states on free atoms' orbitals, made orthogonal by Löwdin's method, and our own script averages over energy, so counts and shares are approximate.", "A shell's centre is the mean energy of the middle 80% of its filled states, over all its element's atoms, and its marks are the means around their 10% and 90% points. Its count includes its share of the bonds, so a formally empty shell has one too.", "Energies are from the Fermi level, and states are counted down to −17 eV. A shell may have gaps between its marks, so its centre is a mean and needn't be a level. Weight in a distant band can pull a mark far out, and the centre too.", "Densities of states are of both spins, and are converged to about 5%, except beside narrow peaks and in dips. Those at the Fermi level are averaged over about 0.1 eV, so beside a steep edge they take in its tail.", "The rest of the states lies in shells that aren't named, such as most elements' outer s, or in no orbital, as between the atoms. Most metals' empty p shells aren't projected on, so their neighbours' counts and shares take in part of that weight.", "These states are calculated without spin–orbit coupling, which would split Hf 5d."], "caution": "The crystal's structure or ground state is in some doubt; see the notes after the results.", "values": {"filled_shells": {"Hf 5d": {"electrons_per_atom": 3.0, "centre_eV": -1.77, "lower_mark_eV": -5.3, "upper_mark_eV": -0.4}, "V 3d": {"electrons_per_atom": 3.8, "centre_eV": -1.25, "lower_mark_eV": -3.4, "upper_mark_eV": -0.4}, "Ga 4s": {"electrons_per_atom": 1.1, "centre_eV": -6.65, "lower_mark_eV": -8.5, "upper_mark_eV": -3.2}, "Ga 4p": {"electrons_per_atom": 2.6, "centre_eV": -2.34, "lower_mark_eV": -5.7, "upper_mark_eV": -0.6}}, "states_at_the_fermi_level_per_eV_per_atom": 0.35, "mean_states_per_eV_per_atom_in_ranges_from_the_fermi_level": {"−1.5 to 0 eV": 1.12, "−0.3 to 0 eV": 0.64, "0 to 0.3 eV": 0.27, "0 to 1.5 eV": 0.6}, "shares_at_the_fermi_level_percent": {"Hf 5d": 45, "V 3d": 36, "Ga 4p": 14, "Ga 4s": 1, "the rest": 4}, "states_at_the_fermi_level_per_eV_per_atom_of_its_element": {"Hf 5d": 0.42, "V 3d": 0.5, "Ga 4s": 0.005, "Ga 4p": 0.13}}, "structure": {"cell": {"a": 7.776, "c": 5.278}, "sites": [["Hf", "6g", 0.2449, 0, 0.25], ["V", "4d", "1/3", "2/3", 0], ["Ga", "6g", 0.5987, 0, 0.25]], "relaxed_in": "r²SCAN", "starting_structure": "a guess, made by putting other elements into another crystal's structure, and relaxing or resizing it with learned potentials"}, "ground_state": {"method": "r²SCAN", "program": "our DFT code", "energy_above_hull_meV_per_atom": 0, "magnetic_order": "antiferromagnetic"}, "notes_on_the_results": {"notes": ["Within 1.5 eV of the Fermi level the density of states, per eV and atom and averaged over about 0.1 eV, is highest (1.54) at −1.20 eV. It stays above half of that from −1.78 to −0.23 eV, which reaches beyond those 1.5 eV. Within 1.5 eV of the Fermi level it is lowest (0.23) at +0.15 eV.", "The remaining notes are on the crystal's structure and ground state.", "Only some starts reach its moments, and DFT often gives such a metal moments that the real one lacks, so this one's may not be real.", "In its magnetic order, a distortion shifts atoms by up to 0.02 Å, which is averaged out in the structure that is given."]}, "run_times": {"this_property": ["Our DFT code, r²SCAN single point with density of states (32 atoms, 105 k-points, 585-point k-mesh for the density of states, spin-polarised): 7.4 min on 16 vCPUs (Intel Xeon)."]}}